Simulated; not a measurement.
{"material": "Cmcm YSi(010) on P2₁/c Ba₂Bi₂O₅(10-1)", "family": "metals on semiconductors and insulators", "design": {"substrate": "Ba2Bi2O5", "film": "YSi", "fit": 1}, "method": "One abrupt interface between two stoichiometric slabs in vacuum, at 0 K, with the film strained to the substrate. Indices are on the axes of each space group's standard setting. Each crystal was relaxed beforehand in r²SCAN+rVV10 in VASP. The learned potential PET-MAD ranked its faces and endings, and with D3 chose the arrangement, and but for magnetic metals and some other magnets set the film's thinning and inner displacements and each slab's far face, which DFT holds as they are. r²SCAN+rVV10 in our DFT code (PAW, 480 eV, dipole correction) relaxed up to 6 Å on each side of the interface, and the same atoms of each slab alone, for up to three pairs of endings. The values are those of the pair with the highest work of separation less the cost of its two cuts, which is the potential's less what the bare slabs gain in DFT. Band edges are those of the unstrained bulk crystals in HSE06, plus any spin–orbit shift from r²SCAN in VASP, lined up by the atoms' potentials in each slab's middle, and followed to the interface along any field there.", "check_against_measurements": {"summary": "The barriers were compared with published measurements on 249 pairs, whatever face was measured and with a pair's two barriers related by its measured gap, and were 0.45 eV off for electrons and 0.53 for holes (root mean square), with the largest misses on wide gaps. Their differences between two substrates under one metal beat predicting none, though for electrons only narrowly without the gaps of over 5 eV, but those between two metals on one substrate didn't: they were 0.44 eV off against 0.38, though 70% of those measured at 0.2 eV or more had the right sign. The works were compared with those of 62 pairs, mostly from liquid drops on ceramics or glass and then raised by 28% (the median by which the solid metals' calculated surface energies exceed their liquids' measured surface tensions), and were 0.76 J/m² too high on average, most of all on nitrides, SiC and diamond, and their differences were worse than predicting none (1.04 against 0.54 J/m²). The dipole is unchecked. Where two metals' barriers were calculated to differ by 0.65 eV or more, the measured difference was typically a third of that, so a ranking of metals is the calculation's, and may not hold in real contacts. The 25 electron barriers that were calculated at 0.6 eV or less, with 1.5 eV or more for holes, were 0.5 eV too low on average. About a fifth of the library was added after this comparison: most of its magnets, ordered alloys and semimetals, every crystal of over 24 atoms, and those with Pr, Nd or a noble gas. Eleven electron barriers with those metals, seven of them Cr's, were then 0.77 eV off, or 0.43 without Cr on BN, which was 2.2 eV too low. Three more were stopped unfinished.", "properties": {"electron barrier": {"bar": "missed, with an error in a change of substrate of 0.63 eV, against a bar of 0.40 and 1.31 for predicting no change", "least_change_taken_as_resolved": "0.65 eV"}, "hole barrier": {"bar": "missed, with an error in a change of substrate of 0.80 eV, against a bar of 0.40 and 1.71 for predicting no change", "least_change_taken_as_resolved": "0.8 eV"}}, "failed": {"a barrier's change between two metals on one substrate": "an error of 0.44 eV, against a bar of 0.40 and 0.38 for predicting no change", "work of separation": "an error in a change of 1.04 J/m², against a bar of 0.45 and 0.54 for predicting no change"}}, "known_limit": "Against measurements of liquid metals on crystals with a gap, this method's works of separation did worse than predicting no change. They are those of ideal, clean faces, and can be many times the measured ones, above all on diamond, SiC and nitrides.", "warnings": ["Nothing tests how far the two crystals would react in time, or whether this interface could be grown. Other faces, endings or oxygen contents can give very different values."], "caution": "Some of these results are doubtful; see the notes after them.", "substrate": {"formula": "Ba2Bi2O5", "space_group": "P2_1/c", "lattice_lengths_A": [7.339, 7.543, 6.07], "face": "(10-1)", "cells_in_the_ending": 1, "outer_planes_before_relaxing": "BaBiO, O at 0.4 Å, O at 0.8 Å, BiO at 1.2 Å", "on_the_relaxed_bare_face": "each element's outermost atom lies at a depth of 0.0 Å for Ba, 0.1 Å for O and 0.2 Å for Bi", "hse06_gap_eV": 2.73, "r2scan_rvv10_gap_without_spin_orbit_coupling_eV": 2.18, "spin_orbit_coupling_included": true, "bare_ionisation_energy_eV": 4.57, "bare_electron_affinity_eV": 1.84}, "film": {"formula": "YSi", "space_group": "Cmcm", "lattice_lengths_A": [4.276, 10.526, 3.837], "face": "(010)", "cells_in_the_ending": 1, "outer_planes_before_relaxing": "Y, Si at 0.7 Å, Si at 2.3 Å, Y at 3.0 Å", "on_the_relaxed_bare_face": "each element's outermost atom lies at a depth of 0.0 Å for Y and 0.6 Å for Si", "note": "The lattice lengths are the unstrained crystal's, and the bare levels the strained film's.", "bare_work_function_eV": 2.48}, "fit": "4 cells of YSi(010) on 1 of Ba₂Bi₂O₅(10-1), with [001] along [010], in 65.0 Å² and 120 atoms; the film is strained by +0.8% and −1.7% in the plane and +0.2% along its normal", "values": {"electron_barrier_eV": -0.12, "hole_barrier_eV": 2.85, "work_of_separation_J_per_m2": 2.17, "shortest_distance_across_A": 2.07, "interface_dipole_eV": 0.76}, "standard_errors": {"electron_barrier_eV": 0.2, "hole_barrier_eV": 0.2, "interface_dipole_eV": 0.2}, "definitions": {"electron_barrier_eV": "The substrate's conduction edge less the Fermi level.", "hole_barrier_eV": "The Fermi level less the substrate's valence edge.", "work_of_separation_J_per_m2": "The energy to part the interface into two relaxed slabs, with the film still strained.", "shortest_distance_across_A": "The shortest distance between an atom of the substrate and one of the film.", "interface_dipole_eV": "How far joining raises the film's levels against the substrate's, from where a common vacuum level puts them.", "standard_errors": "Rough allowances for tied endings, a field in a slab, charge in r²SCAN's bands or a semimetal's gap on the k-mesh. They aren't statistical, and leave out the method's own error."}, "search": ["the learned potential PET-MAD, with D3's dispersion, relaxed 32 placings, and has a work of separation of 2.35 J/m² for this one", "Ba₂Bi₂O₅ ends, before relaxing and in one cell of its face, in BaBiO, O at 0.4 Å, O at 0.8 Å, BiO at 1.2 Å", "YSi ends, before relaxing and in one cell of its face, in Y, Si at 0.7 Å, Si at 2.3 Å, Y at 3.0 Å"], "other_endings": [], "bonding": "shortest distance across 2.07 Å (Y–O, the film's atom first); contacts within 1.17 times their covalent radii and 0.7 Å of both atoms' shortest: Y–O 13.8 per nm² at 2.07–2.65 Å, Si–Bi 1.5 per nm² at 2.79 Å, Si–Ba 1.5 per nm² at 3.80 Å", "structure": {"cell_A": [[7.543, 0.0, 0.0], [0.0, 8.62, 0.0], [0.0, 0.0, 50.4]], "symbols": "O Ba Bi O O O Bi Ba O O Ba Bi O O O Bi Ba O O Ba Bi O O O Bi Ba O O Ba Bi O O O Bi Ba O O Ba Bi O O O Bi Ba O O Ba Bi O O O Bi Ba O O Ba Bi O O O Bi Ba O O Ba Bi O O O Bi Ba O Y Si Si Y Y Si Si Y Y Si Si Y Y Si Si Y Y Si Si Y Y Si Si Y Y Si Si Y Y Si Si Y Y Si Si Y Y Si Si Y Y Si Si Y Y Si Si Y", "substrate_atoms": 72, "positions_from_the_learned_potential_A": [[1.46, 0.68, 7.74], [0.66, 6.76, 7.62], [2.48, 2.46, 7.85], [2.98, 6.43, 8.14], [0.32, 4.0, 8.24], [4.26, 1.75, 8.71], [4.59, 5.37, 8.78], [6.76, 1.45, 8.97], [5.86, 7.02, 8.96], [1.99, 2.58, 9.98], [3.18, 8.35, 9.94], [0.83, 4.32, 10.28], [0.63, 8.16, 10.45], [3.93, 5.55, 10.77], [6.84, 3.18, 11.09], [6.62, 7.07, 11.26], [4.31, 2.9, 11.51], [5.5, 0.2, 11.54], [1.77, 4.08, 12.58], [0.58, 1.34, 12.62], [2.85, 5.86, 12.85], [3.11, 1.11, 13.0], [0.0, 7.27, 13.34], [4.44, 4.82, 13.67], [4.69, 0.07, 13.83], [6.96, 4.58, 14.06], [5.77, 1.85, 14.1], [2.0, 5.74, 15.12], [3.19, 3.0, 15.16], [0.92, 7.52, 15.39], [0.66, 2.77, 15.54], [3.77, 0.31, 15.88], [6.88, 6.48, 16.21], [6.62, 1.73, 16.37], [4.35, 6.24, 16.6], [5.54, 3.51, 16.64], [1.77, 7.4, 17.66], [0.58, 4.66, 17.7], [2.85, 0.56, 17.93], [3.11, 4.43, 18.08], [0.0, 1.97, 18.42], [4.44, 8.14, 18.75], [4.69, 3.39, 18.9], [6.96, 7.9, 19.14], [5.77, 5.17, 19.18], [2.0, 0.44, 20.2], [3.19, 6.33, 20.24], [0.92, 2.22, 20.47], [0.66, 6.09, 20.62], [3.77, 3.64, 20.96], [6.88, 1.18, 21.29], [6.62, 5.05, 21.44], [4.33, 0.97, 21.61], [5.5, 6.82, 21.71], [1.86, 2.06, 22.82], [0.65, 7.99, 22.63], [2.82, 3.93, 23.0], [3.1, 7.65, 23.11], [7.17, 5.58, 23.68], [4.37, 3.03, 24.07], [4.93, 6.85, 23.84], [6.96, 2.43, 24.07], [5.74, 0.1, 23.92], [1.82, 4.14, 25.25], [3.05, 0.92, 25.21], [0.75, 5.9, 25.67], [0.69, 1.48, 25.9], [1.84, 5.5, 27.71], [7.01, 4.62, 26.84], [5.46, 7.95, 27.58], [4.45, 4.34, 26.43], [3.17, 2.39, 27.36], [5.32, 5.85, 42.78], [3.43, 3.69, 42.17], [5.32, 3.69, 40.59], [3.44, 1.53, 39.88], [5.32, 3.69, 37.59], [3.44, 5.84, 36.91], [5.32, 1.53, 35.31], [3.44, 3.69, 34.63], [5.34, 5.84, 32.31], [3.45, 3.72, 31.6], [5.34, 3.72, 30.07], [3.56, 1.52, 29.24], [5.32, 1.54, 42.78], [3.43, 8.0, 42.17], [5.32, 8.0, 40.59], [3.44, 5.84, 39.88], [5.32, 8.0, 37.59], [3.44, 1.53, 36.91], [5.32, 5.84, 35.31], [3.44, 8.0, 34.63], [5.34, 1.55, 32.28], [3.41, 7.96, 31.66], [5.37, 7.99, 30.27], [3.26, 5.94, 29.29], [1.55, 5.85, 42.78], [7.2, 3.69, 42.17], [1.55, 3.69, 40.59], [7.21, 1.53, 39.88], [1.55, 3.69, 37.59], [7.21, 5.84, 36.91], [1.55, 1.53, 35.31], [7.21, 3.69, 34.63], [1.54, 5.82, 32.33], [7.17, 3.71, 31.67], [1.49, 3.62, 30.21], [1.09, 3.03, 27.21], [1.55, 1.54, 42.78], [7.2, 8.0, 42.17], [1.55, 8.0, 40.59], [7.21, 5.84, 39.88], [1.55, 8.0, 37.59], [7.21, 1.53, 36.91], [1.55, 5.84, 35.31], [7.21, 8.0, 34.63], [1.54, 1.54, 32.29], [7.25, 7.99, 31.7], [1.52, 8.07, 30.15], [7.38, 5.76, 28.99]], "relaxed_positions_A": [[1.46, 0.68, 7.74], [0.66, 6.76, 7.62], [2.48, 2.46, 7.85], [2.98, 6.43, 8.14], [0.32, 4.0, 8.24], [4.26, 1.75, 8.71], [4.59, 5.37, 8.78], [6.76, 1.45, 8.97], [5.86, 7.02, 8.96], [1.99, 2.58, 9.98], [3.18, 8.35, 9.94], [0.83, 4.32, 10.28], [0.63, 8.16, 10.45], [3.93, 5.55, 10.77], [6.84, 3.18, 11.09], [6.62, 7.07, 11.26], [4.31, 2.9, 11.51], [5.5, 0.2, 11.54], [1.77, 4.08, 12.58], [0.58, 1.34, 12.62], [2.85, 5.86, 12.85], [3.11, 1.11, 13.0], [0.0, 7.27, 13.34], [4.44, 4.82, 13.67], [4.69, 0.07, 13.83], [6.96, 4.58, 14.06], [5.77, 1.85, 14.1], [2.0, 5.74, 15.12], [3.19, 3.0, 15.16], [0.92, 7.52, 15.39], [0.66, 2.77, 15.54], [3.77, 0.31, 15.88], [6.88, 6.48, 16.21], [6.62, 1.73, 16.37], [4.35, 6.24, 16.6], [5.54, 3.51, 16.64], [1.77, 7.4, 17.66], [0.58, 4.66, 17.7], [2.85, 0.56, 17.93], [3.11, 4.43, 18.08], [0.0, 1.97, 18.42], [4.44, 8.14, 18.75], [4.69, 3.39, 18.9], [6.96, 7.9, 19.14], [5.77, 5.17, 19.18], [2.0, 0.44, 20.2], [3.19, 6.33, 20.24], [0.92, 2.22, 20.47], [0.66, 6.09, 20.62], [3.77, 3.64, 20.96], [6.88, 1.18, 21.29], [6.62, 5.05, 21.44], [4.33, 0.96, 21.66], [5.54, 6.84, 21.65], [1.82, 2.1, 22.75], [0.6, 7.98, 22.69], [2.81, 3.95, 23.02], [3.08, 7.62, 23.12], [7.22, 5.52, 23.63], [4.34, 2.97, 24.02], [4.91, 6.82, 23.85], [6.95, 2.49, 24.04], [5.72, 0.08, 23.84], [1.86, 4.11, 25.24], [3.06, 0.88, 25.19], [0.76, 5.88, 25.67], [0.7, 1.46, 25.82], [1.81, 5.47, 27.69], [7.01, 4.55, 26.76], [5.35, 7.77, 27.48], [4.42, 4.29, 26.42], [3.15, 2.32, 27.34], [5.3, 5.81, 42.79], [3.41, 3.65, 42.18], [5.3, 3.65, 40.6], [3.41, 1.49, 39.9], [5.3, 3.65, 37.6], [3.42, 5.8, 36.92], [5.3, 1.49, 35.32], [3.42, 3.65, 34.64], [5.34, 5.79, 32.33], [3.43, 3.66, 31.65], [5.3, 3.71, 30.07], [3.56, 1.49, 29.23], [5.3, 1.5, 42.79], [3.41, 7.96, 42.18], [5.3, 7.96, 40.6], [3.41, 5.8, 39.9], [5.3, 7.96, 37.6], [3.42, 1.49, 36.92], [5.3, 5.8, 35.32], [3.42, 7.96, 34.64], [5.33, 1.51, 32.31], [3.38, 7.93, 31.68], [5.35, 7.96, 30.27], [3.24, 5.9, 29.29], [1.52, 5.81, 42.79], [7.18, 3.65, 42.18], [1.53, 3.65, 40.6], [7.19, 1.49, 39.9], [1.53, 3.65, 37.6], [7.19, 5.8, 36.92], [1.53, 1.49, 35.32], [7.19, 3.65, 34.64], [1.5, 5.78, 32.36], [7.17, 3.66, 31.67], [1.49, 3.53, 30.2], [1.08, 2.97, 27.18], [1.52, 1.5, 42.79], [7.18, 7.96, 42.18], [1.53, 7.96, 40.6], [7.19, 5.8, 39.9], [1.53, 7.96, 37.6], [7.19, 1.49, 36.92], [1.53, 5.8, 35.32], [7.19, 7.96, 34.64], [1.52, 1.5, 32.33], [7.24, 7.94, 31.7], [1.51, 8.04, 30.13], [7.35, 5.71, 28.94]], "largest_force_eV_per_A": 0.075}, "notes_on_the_results": {"warnings": ["The Fermi level has reached r²SCAN's own conduction band, whose carriers hold it back, so the barriers are less sure. The edges are read just behind the relaxed atoms.", "A negative barrier's size isn't reliable, since the edges were corrected after the charge had settled, and the k-mesh misses the band's extremum. It means that there is little or no barrier, and that the other is about the gap.", "The joined cell has rearranged, moving an atom of O in Ba₂Bi₂O₅ by 3.0 Å and an atom of Y in YSi by 3.0 Å, and another search could end elsewhere.", "The crystals have begun to react or mix, and the values include that. These atoms have lost at least half of their shortest bonds to their own crystal, and are bonded to the other: 2 O of Ba₂Bi₂O₅ (from Bi to Y), 1 Bi of Ba₂Bi₂O₅ (from O to Si) and 1 Y of YSi (from Si to O)."]}, "run_times": ["structure search with the learned potential PET-MAD and D3 (120 atoms): 348 s on 16 vCPUs (AMD EPYC).", "r²SCAN+rVV10 potentials and edges of a bulk crystal in our DFT code (18 atoms): 12 s on 16 vCPUs (Intel Xeon).", "HSE06 band edges of a bulk crystal in our DFT code (18 atoms): 12 s on 60 vCPUs (AMD EPYC).", "r²SCAN+rVV10 relaxation of a slab in our DFT code, 2 runs (72 to 120 atoms): 49 to 270 s each on 16 vCPUs (AMD EPYC, Intel Xeon).", "r²SCAN+rVV10 single point of a slab in our DFT code, 2 runs (72 to 120 atoms): 97 to 263 s each on 16 vCPUs (AMD EPYC, Intel Xeon).", "r²SCAN+rVV10 relaxation of a slab in our DFT code (48 atoms): 64 s on 16 vCPUs (Intel Xeon).", "r²SCAN+rVV10 single point of a slab in our DFT code (48 atoms): 61 s on 16 vCPUs (AMD EPYC)."]}